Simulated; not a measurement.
{"series": "Adsorption of the compounds MF6 on β-Si₃N₄(0001) with 6.0 OH and 6.0 NH per nm²", "what_changes": "the central atom M", "about": "These values are gathered from the members' own records, and the series may have further members that aren't given here. A pair of members is compared in the methods that have both. The methods disagree on it if two put it in opposite orders, each by more than any stated margin, and it's otherwise too close to tell if one is within that margin. Signs are counted likewise. A percentage is null where the mean size is within the margin. Agreement between methods doesn't show that they're right.", "quantities": [{"quantity": "adsorption energy, in eV", "methods_and_checks": ["Plane-wave PAW DFT, with one adsorbate in a periodic slab's cell. A learned potential proposed the poses, r²SCAN+rVV10 relaxed the best, and the other functionals took its lowest structure, which they relaxed again on metals and left as it was elsewhere, so another form may be lower in them. Each value is for the lowest structure found in which the adsorbate stays whole, counted from the clean slab and the free adsorbate, and is negative for binding. A member that reacted in every start, or in effect in its lowest structure, is missing. Reactions weren't searched for and no barrier was calculated, so a member with no remark on a lower product may be only metastable too. Members can also differ in their cell, as each one's coverage shows, and unlike surfaces in their slab's thickness and in how fully they're ended."], "members": [{"member": "SF6", "note": "0.7 per nm²; no bond to the surface; counted from a metastable form of the clean slab; its class is unchecked against measurements", "r²SCAN+rVV10": -0.3, "rev-vdW-DF2": -0.19, "RPBE-D3": -0.19, "HSE06-D3": -0.24, "ωB97M-V": -0.29}, {"member": "MoF6", "note": "0.7 per nm²; Mo bonded to the surface's O at 1.89 Å, hydrogen-bonded, with 1 O–H bond of the slab opened; counted from a metastable form of the clean slab; its class is unchecked against measurements", "r²SCAN+rVV10": -0.77, "rev-vdW-DF2": -0.41, "RPBE-D3": -0.1, "HSE06-D3": -0.59, "ωB97M-V": -0.78}, {"member": "WF6", "note": "0.7 per nm²; W bonded to the surface's O at 1.96 Å, hydrogen-bonded, with 1 O–H bond of the slab opened; counted from a metastable form of the clean slab; its class is unchecked against measurements", "r²SCAN+rVV10": -0.71, "rev-vdW-DF2": -0.37, "RPBE-D3": -0.15, "HSE06-D3": -0.6, "ωB97M-V": -0.71}], "agreement": {"margin": 0.05, "all methods": {"on_each_member's_sign": {"agree": 3, "disagree": 0}, "on_each_pair's_order": {"agree": 0, "disagree": 1, "too_close_to_tell": 2}}, "rev-vdW-DF2 against r²SCAN+rVV10": {"on_each_member's_sign": {"agree": 3, "disagree": 0}, "on_each_pair's_order": {"agree": 2, "disagree": 0, "too_close_to_tell": 1}, "mean_difference": 0.27, "mean_absolute_difference_as_percent_of_the_mean_size": 45.5, "mean_absolute_difference_in_changes_between_members_as_percent_of_their_mean_size": 53.2}, "RPBE-D3 against r²SCAN+rVV10": {"on_each_member's_sign": {"agree": 3, "disagree": 0}, "on_each_pair's_order": {"agree": 0, "disagree": 1, "too_close_to_tell": 2}, "mean_difference": 0.447, "mean_absolute_difference_as_percent_of_the_mean_size": 75.3, "mean_absolute_difference_in_changes_between_members_as_percent_of_their_mean_size": 119.1}, "HSE06-D3 against r²SCAN+rVV10": {"on_each_member's_sign": {"agree": 3, "disagree": 0}, "on_each_pair's_order": {"agree": 2, "disagree": 0, "too_close_to_tell": 1}, "mean_difference": 0.117, "mean_absolute_difference_as_percent_of_the_mean_size": 19.7, "mean_absolute_difference_in_changes_between_members_as_percent_of_their_mean_size": 25.5}, "ωB97M-V against r²SCAN+rVV10": {"on_each_member's_sign": {"agree": 3, "disagree": 0}, "on_each_pair's_order": {"agree": 3, "disagree": 0}, "mean_difference": 0.0, "mean_absolute_difference_as_percent_of_the_mean_size": 1.1, "mean_absolute_difference_in_changes_between_members_as_percent_of_their_mean_size": 4.3}}}]}